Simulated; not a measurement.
{"material": "Immm Sr₂PdO₃(001) on Cmce LaOS(110)", "family": "junctions of semiconductors and insulators", "design": {"substrate": "LaOS", "film": "Sr2PdO3", "fit": 1}, "method": "One abrupt interface between two stoichiometric slabs in vacuum, at 0 K, with the film strained to the substrate. Indices are on the axes of each space group's standard setting. Each crystal was relaxed beforehand in r²SCAN+rVV10 in VASP. The learned potential PET-MAD ranked its faces and endings, and with D3 chose the arrangement, and but for magnetic metals and some other magnets set the film's thinning and inner displacements and each slab's far face, which DFT holds as they are. r²SCAN+rVV10 in our DFT code (PAW, 480 eV, dipole correction) relaxed up to 6 Å on each side of the interface, and the same atoms of each slab alone, for up to three pairs of endings. The values are those of the pair with the highest work of separation less the cost of its two cuts, which is the potential's less what the bare slabs gain in DFT. Band edges are those of the unstrained bulk crystals in HSE06, plus any spin–orbit shift from r²SCAN in VASP, lined up by the atoms' potentials in each slab's middle, and followed to the interface along any field there.", "check_against_measurements": {"summary": "The valence offsets were compared with published measurements on 103 pairs, whatever face was measured, and the conduction offsets on 40, many of them derived from measured gaps. They were 0.91 and 0.93 eV off (root mean square). Half of the valence offsets were within 0.38 eV, but 19 missed by over 1 eV, and the worst by 3.9 eV. Sorted afterwards, those with a face that is said to be made neutral by a partly filled plane, or with a warning of a field, did no better than predicting no change, and those with a gap of over 6 eV were about 1.2 eV off. The work and the dipole are unchecked. About a fifth of the library was added after this comparison: most of its magnets, ordered alloys and semimetals, every crystal of over 24 atoms, and those with Pr, Nd or a noble gas.", "properties": {"valence offset": {"bar": "missed, with a mean error in a change of 0.92 eV, against a bar of 0.35 and 1.76 for predicting no change", "least_change_taken_as_resolved": "0.95 eV"}, "conduction offset": {"bar": "missed, with a mean error in a change of 0.70 eV, against a bar of 0.35 and 1.42 for predicting no change", "least_change_taken_as_resolved": "0.95 eV"}}}, "known_limit": "Our DFT code often warns that a k-mesh, which is shifted off Γ, lacks the crystal's symmetry. For 107 bulk crystals with that warning, the HSE06 gaps were within 0.1 eV of VASP's. Its effect on the slabs is untested.", "warnings": ["Nothing tests how far the two crystals would react in time, or whether this interface could be grown. Other faces, endings or oxygen contents can give very different values."], "substrate": {"formula": "LaOS", "space_group": "Cmce", "lattice_lengths_A": [13.189, 5.927, 5.923], "face": "(110)", "cells_in_the_ending": 1, "outer_planes_before_relaxing": "LaS, O₂ at 0.9 Å, LaS at 1.6 Å, LaS at 2.8 Å", "on_the_relaxed_bare_face": "each element's outermost atom lies at a depth of 0.0 Å for S, 0.3 Å for La and 1.0 Å for O", "hse06_gap_eV": 2.51, "r2scan_rvv10_gap_without_spin_orbit_coupling_eV": 1.82, "spin_orbit_coupling_included": true, "bare_ionisation_energy_eV": 3.76, "bare_electron_affinity_eV": 1.25}, "film": {"formula": "Sr2PdO3", "space_group": "Immm", "lattice_lengths_A": [3.518, 3.992, 12.779], "face": "(001)", "cells_in_the_ending": 1, "outer_planes_before_relaxing": "SrO, PdO at 2.0 Å", "on_the_relaxed_bare_face": "each element's outermost atom lies at a depth of 0.0 Å for O, 0.2 Å for Sr and 2.0 Å for Pd", "note": "The lattice lengths are the unstrained crystal's, and the bare levels the strained film's.", "hse06_gap_eV": 2.03, "r2scan_rvv10_gap_without_spin_orbit_coupling_eV": 0.57, "spin_orbit_coupling_included": true, "bare_ionisation_energy_eV": 3.9, "bare_electron_affinity_eV": 1.87}, "fit": "6 cells of Sr₂PdO₃(001) on 2 of LaOS(110), with [100] along [1-10], in 85.6 Å² and 228 atoms; the film is strained by +2.8% and −1.1% in the plane and +0.0% along its normal", "values": {"valence_offset_eV": -0.93, "conduction_offset_eV": -1.41, "work_of_separation_J_per_m2": 0.85, "shortest_distance_across_A": 2.3, "interface_dipole_eV": -0.79, "alignment": "staggered (type II), with the lower conduction edge in Sr₂PdO₃ and the higher valence edge in LaOS"}, "standard_errors": {}, "definitions": {"valence_offset_eV": "The film's valence edge less the substrate's.", "conduction_offset_eV": "The film's conduction edge less the substrate's.", "work_of_separation_J_per_m2": "The energy to part the interface into two relaxed slabs, with the film still strained.", "shortest_distance_across_A": "The shortest distance between an atom of the substrate and one of the film.", "interface_dipole_eV": "How far joining raises the film's levels against the substrate's, from where a common vacuum level puts them."}, "search": ["the learned potential PET-MAD, with D3's dispersion, relaxed 32 placings, and has a work of separation of 0.91 J/m² for this one", "LaOS ends, before relaxing and in one cell of its face, in LaS, O₂ at 0.9 Å, LaS at 1.6 Å, LaS at 2.8 Å", "Sr₂PdO₃ ends, before relaxing and in one cell of its face, in SrO, PdO at 2.0 Å"], "other_endings": [], "bonding": "shortest distance across 2.30 Å (O–La, the film's atom first); contacts within 1.17 times their covalent radii and 0.7 Å of both atoms' shortest: O–La 2.3 per nm² at 2.30 Å, Sr–O 4.7 per nm² at 2.79–3.04 Å, Sr–S 3.5 per nm² at 2.84–3.16 Å", "structure": {"cell_A": [[0.0, 7.23, 0.0], [-11.845, 0.0, 0.0], [0.0, 0.0, 57.6]], "symbols": "La S O O S La La S O O S La La S O O S La La S O O S La La S O O S La La S O O S La La S O O S La La S O O S La La S O O S La La S O O S La La S O O S La La S O O S La La S O O S La La S O O S La O Sr Pd O Sr O O Sr Pd O Sr O O Sr Pd O Sr O O Sr Pd O Sr O O Sr Pd O Sr O O Sr Pd O Sr O O Sr Pd O Sr O O Sr Pd O Sr O O Sr Pd O Sr O O Sr Pd O Sr O O Sr Pd O Sr O O Sr Pd O Sr O O Sr Pd O Sr O O Sr Pd O Sr O O Sr Pd O Sr O O Sr Pd O Sr O O Sr Pd O Sr O O Sr Pd O Sr O O Sr Pd O Sr O O Sr Pd O Sr O O Sr Pd O Sr O O Sr Pd O Sr O O Sr Pd O Sr O O Sr Pd O Sr O", "substrate_atoms": 84, "positions_from_the_learned_potential_A": [[-5.91, 5.3, 7.54], [-2.09, 0.26, 7.2], [-1.38, 3.82, 8.2], [-4.57, 3.75, 8.27], [-3.6, 7.08, 8.63], [-5.96, 2.02, 8.97], [-2.97, 4.14, 9.88], [-0.71, 6.43, 10.13], [-1.49, 2.46, 10.76], [-4.45, 2.42, 10.83], [-5.14, 5.77, 11.47], [-2.97, 0.78, 11.65], [-5.92, 2.92, 12.61], [-2.22, 5.16, 12.81], [-1.48, 1.26, 13.45], [-4.44, 1.23, 13.51], [-3.7, 4.56, 14.16], [-5.92, 6.79, 14.35], [-2.96, 1.71, 15.31], [-0.74, 3.95, 15.51], [-1.48, 0.04, 16.16], [-4.44, 0.02, 16.21], [-5.18, 3.34, 16.86], [-2.96, 5.58, 17.05], [-5.92, 0.49, 18.02], [-2.22, 2.73, 18.21], [-1.48, 6.06, 18.86], [-4.44, 6.03, 18.92], [-3.7, 2.13, 19.56], [-5.92, 4.37, 19.76], [-2.96, 6.53, 20.68], [-0.75, 1.55, 20.84], [-1.48, 4.87, 21.52], [-4.44, 4.83, 21.57], [-5.19, 0.85, 22.12], [-2.95, 3.19, 22.4], [-5.88, 5.25, 23.4], [-2.32, 0.26, 23.53], [-1.51, 3.65, 24.18], [-4.4, 3.55, 24.17], [-3.75, 6.72, 24.89], [-5.67, 1.93, 24.83], [-11.84, 5.3, 7.54], [-8.02, 0.26, 7.2], [-7.3, 3.82, 8.2], [-10.49, 3.75, 8.27], [-9.52, 7.08, 8.63], [-0.04, 2.02, 8.97], [-8.89, 4.14, 9.88], [-6.63, 6.43, 10.13], [-7.41, 2.46, 10.76], [-10.38, 2.42, 10.83], [-11.07, 5.77, 11.47], [-8.89, 0.78, 11.65], [0.0, 2.92, 12.61], [-8.14, 5.16, 12.81], [-7.4, 1.26, 13.45], [-10.36, 1.23, 13.51], [-9.62, 4.56, 14.16], [0.0, 6.79, 14.35], [-8.88, 1.71, 15.31], [-6.66, 3.95, 15.51], [-7.4, 0.04, 16.16], [-10.36, 0.02, 16.21], [-11.1, 3.34, 16.86], [-8.88, 5.58, 17.05], [0.0, 0.49, 18.02], [-8.14, 2.73, 18.21], [-7.4, 6.06, 18.86], [-10.36, 6.03, 18.92], [-9.62, 2.13, 19.56], [0.0, 4.37, 19.76], [-8.88, 6.49, 20.75], [-6.75, 1.55, 20.89], [-7.41, 4.82, 21.61], [-10.36, 4.79, 21.68], [-11.11, 0.86, 22.18], [-8.88, 3.19, 22.73], [-0.04, 5.29, 23.41], [-8.06, 0.26, 23.74], [-7.2, 3.6, 24.37], [-10.53, 3.56, 24.4], [-9.82, 6.97, 24.75], [-0.19, 1.94, 24.78], [-6.8, 3.91, 50.4], [-8.77, 5.64, 50.24], [-6.8, 3.92, 48.36], [-4.82, 3.7, 48.41], [-4.83, 2.02, 46.48], [-6.79, 3.89, 46.3], [-4.82, 2.08, 44.03], [-6.8, 3.83, 43.86], [-4.83, 2.12, 41.97], [-6.8, 1.91, 41.99], [-6.8, 3.84, 40.1], [-4.82, 2.08, 39.92], [-6.8, 3.89, 37.64], [-8.77, 5.64, 37.47], [-6.8, 3.92, 35.58], [-4.83, 3.72, 35.6], [-4.82, 2.03, 33.71], [-6.8, 3.89, 33.53], [-8.76, 2.04, 31.31], [-6.77, 3.73, 31.11], [-8.76, 2.08, 29.27], [-6.76, 1.81, 29.32], [-6.95, 3.91, 27.32], [-8.73, 5.64, 27.34], [-2.85, 3.91, 50.4], [-4.82, 5.64, 50.24], [-2.85, 3.92, 48.36], [-0.88, 3.7, 48.41], [-0.88, 2.02, 46.48], [-2.85, 3.89, 46.3], [-0.88, 2.08, 44.03], [-2.85, 3.83, 43.86], [-0.88, 2.12, 41.97], [-2.85, 1.91, 41.99], [-2.85, 3.84, 40.1], [-0.88, 2.08, 39.92], [-2.85, 3.89, 37.64], [-4.83, 5.64, 37.47], [-2.85, 3.92, 35.58], [-0.88, 3.72, 35.6], [-0.87, 2.03, 33.71], [-2.85, 3.89, 33.53], [-4.68, 2.14, 31.15], [-2.85, 3.95, 30.99], [-4.8, 2.19, 29.09], [-2.84, 2.63, 28.73], [-2.9, 4.33, 26.78], [-5.05, 5.67, 27.15], [-10.75, 3.91, 50.4], [-0.88, 5.64, 50.24], [-10.75, 3.92, 48.36], [-8.77, 3.7, 48.41], [-8.78, 2.02, 46.48], [-10.74, 3.89, 46.3], [-8.77, 2.08, 44.03], [-10.75, 3.83, 43.86], [-8.77, 2.12, 41.97], [-10.75, 1.91, 41.99], [-10.75, 3.84, 40.1], [-8.77, 2.08, 39.92], [-10.75, 3.89, 37.64], [-0.88, 5.64, 37.47], [-10.75, 3.92, 35.58], [-8.78, 3.72, 35.6], [-8.77, 2.03, 33.71], [-10.75, 3.89, 33.53], [-1.01, 2.15, 31.15], [-10.77, 3.78, 31.09], [-0.88, 2.22, 29.09], [-10.76, 1.86, 29.34], [-10.54, 3.96, 27.17], [-0.78, 5.82, 27.08], [-6.8, 0.29, 50.4], [-8.77, 2.03, 50.24], [-6.8, 0.3, 48.36], [-4.82, 0.08, 48.41], [-4.83, 5.64, 46.48], [-6.79, 0.28, 46.3], [-4.82, 5.7, 44.03], [-6.8, 0.22, 43.86], [-4.83, 5.73, 41.97], [-6.8, 5.52, 41.99], [-6.8, 0.22, 40.1], [-4.82, 5.7, 39.92], [-6.8, 0.28, 37.64], [-8.77, 2.03, 37.47], [-6.8, 0.31, 35.58], [-4.83, 0.1, 35.6], [-4.82, 5.64, 33.71], [-6.8, 0.27, 33.53], [-8.82, 5.66, 31.35], [-6.79, 0.14, 31.12], [-8.78, 5.62, 29.34], [-6.8, 5.44, 29.36], [-6.95, 0.13, 27.49], [-8.75, 2.07, 27.26], [-2.85, 0.29, 50.4], [-4.82, 2.03, 50.24], [-2.85, 0.3, 48.36], [-0.88, 0.08, 48.41], [-0.88, 5.64, 46.48], [-2.85, 0.28, 46.3], [-0.88, 5.7, 44.03], [-2.85, 0.22, 43.86], [-0.88, 5.73, 41.97], [-2.85, 5.52, 41.99], [-2.85, 0.22, 40.1], [-0.88, 5.7, 39.92], [-2.85, 0.28, 37.64], [-4.83, 2.03, 37.47], [-2.85, 0.31, 35.58], [-0.88, 0.1, 35.6], [-0.87, 5.64, 33.71], [-2.85, 0.27, 33.53], [-4.72, 5.74, 31.24], [-2.85, 0.3, 31.06], [-4.83, 5.71, 29.17], [-2.87, 6.06, 28.94], [-2.75, 0.56, 27.33], [-5.06, 2.09, 27.03], [-10.75, 0.29, 50.4], [-0.88, 2.03, 50.24], [-10.75, 0.3, 48.36], [-8.77, 0.08, 48.41], [-8.78, 5.64, 46.48], [-10.74, 0.28, 46.3], [-8.77, 5.7, 44.03], [-10.75, 0.22, 43.86], [-8.77, 5.73, 41.97], [-10.75, 5.52, 41.99], [-10.75, 0.22, 40.1], [-8.77, 5.7, 39.92], [-10.75, 0.28, 37.64], [-0.88, 2.03, 37.47], [-10.75, 0.31, 35.58], [-8.78, 0.1, 35.6], [-8.77, 5.64, 33.71], [-10.75, 0.27, 33.53], [-0.94, 5.72, 31.22], [-10.77, 0.16, 31.11], [-0.9, 5.73, 29.14], [-10.77, 5.41, 29.2], [-10.6, 0.17, 27.53], [-0.63, 2.1, 27.02]], "relaxed_positions_A": [[-5.91, 5.3, 7.54], [-2.09, 0.26, 7.2], [-1.38, 3.82, 8.2], [-4.57, 3.75, 8.27], [-3.6, 7.08, 8.63], [-5.96, 2.02, 8.97], [-2.97, 4.14, 9.88], [-0.71, 6.43, 10.13], [-1.49, 2.46, 10.76], [-4.45, 2.42, 10.83], [-5.14, 5.77, 11.47], [-2.97, 0.78, 11.65], [-5.92, 2.92, 12.61], [-2.22, 5.16, 12.81], [-1.48, 1.26, 13.45], [-4.44, 1.23, 13.51], [-3.7, 4.56, 14.16], [-5.92, 6.79, 14.35], [-2.96, 1.71, 15.31], [-0.74, 3.95, 15.51], [-1.48, 0.04, 16.16], [-4.44, 0.02, 16.21], [-5.18, 3.34, 16.86], [-2.96, 5.58, 17.05], [-5.92, 0.49, 18.02], [-2.22, 2.73, 18.21], [-1.48, 6.06, 18.86], [-4.44, 6.03, 18.92], [-3.7, 2.13, 19.56], [-5.92, 4.37, 19.76], [-2.95, 6.53, 20.68], [-0.74, 1.55, 20.86], [-1.48, 4.86, 21.53], [-4.45, 4.82, 21.58], [-5.2, 0.86, 22.15], [-2.95, 3.19, 22.41], [-5.88, 5.25, 23.41], [-2.32, 0.26, 23.54], [-1.52, 3.66, 24.23], [-4.39, 3.57, 24.21], [-3.73, 6.76, 24.92], [-5.67, 1.95, 24.87], [-11.84, 5.3, 7.54], [-8.02, 0.26, 7.2], [-7.3, 3.82, 8.2], [-10.49, 3.75, 8.27], [-9.52, 7.08, 8.63], [-0.04, 2.02, 8.97], [-8.89, 4.14, 9.88], [-6.63, 6.43, 10.13], [-7.41, 2.46, 10.76], [-10.38, 2.42, 10.83], [-11.07, 5.77, 11.47], [-8.89, 0.78, 11.65], [0.0, 2.92, 12.61], [-8.14, 5.16, 12.81], [-7.4, 1.26, 13.45], [-10.36, 1.23, 13.51], [-9.62, 4.56, 14.16], [0.0, 6.79, 14.35], [-8.88, 1.71, 15.31], [-6.66, 3.95, 15.51], [-7.4, 0.04, 16.16], [-10.36, 0.02, 16.21], [-11.1, 3.34, 16.86], [-8.88, 5.58, 17.05], [0.0, 0.49, 18.02], [-8.14, 2.73, 18.21], [-7.4, 6.06, 18.86], [-10.36, 6.03, 18.92], [-9.62, 2.13, 19.56], [0.0, 4.37, 19.76], [-8.88, 6.48, 20.75], [-6.76, 1.55, 20.92], [-7.41, 4.83, 21.62], [-10.37, 4.79, 21.69], [-11.12, 0.87, 22.21], [-8.88, 3.2, 22.74], [-0.05, 5.29, 23.42], [-8.05, 0.23, 23.86], [-7.21, 3.62, 24.38], [-10.54, 3.57, 24.41], [-9.86, 7.0, 24.79], [-0.21, 1.95, 24.81], [-6.8, 3.91, 50.43], [-8.77, 5.64, 50.28], [-6.8, 3.92, 48.39], [-4.82, 3.7, 48.45], [-4.83, 2.03, 46.52], [-6.79, 3.89, 46.34], [-4.82, 2.08, 44.07], [-6.8, 3.83, 43.9], [-4.82, 2.12, 42.01], [-6.8, 1.91, 42.03], [-6.8, 3.84, 40.13], [-4.82, 2.08, 39.96], [-6.8, 3.89, 37.68], [-8.77, 5.64, 37.5], [-6.8, 3.92, 35.62], [-4.83, 3.72, 35.63], [-4.82, 2.03, 33.74], [-6.8, 3.89, 33.57], [-8.76, 2.06, 31.35], [-6.77, 3.75, 31.15], [-8.76, 2.09, 29.31], [-6.76, 1.81, 29.36], [-6.94, 3.92, 27.37], [-8.72, 5.66, 27.37], [-2.85, 3.91, 50.43], [-4.82, 5.64, 50.28], [-2.85, 3.92, 48.39], [-0.87, 3.7, 48.45], [-0.88, 2.03, 46.52], [-2.85, 3.89, 46.34], [-0.87, 2.08, 44.07], [-2.85, 3.83, 43.9], [-0.88, 2.12, 42.01], [-2.85, 1.91, 42.03], [-2.85, 3.84, 40.13], [-0.87, 2.08, 39.96], [-2.85, 3.89, 37.68], [-4.82, 5.64, 37.5], [-2.85, 3.92, 35.62], [-0.88, 3.72, 35.63], [-0.87, 2.03, 33.74], [-2.85, 3.89, 33.57], [-4.68, 2.14, 31.2], [-2.84, 3.96, 31.03], [-4.79, 2.18, 29.14], [-2.84, 2.65, 28.78], [-2.89, 4.31, 26.75], [-5.03, 5.66, 27.19], [-10.74, 3.91, 50.43], [-0.87, 5.64, 50.28], [-10.74, 3.92, 48.39], [-8.77, 3.7, 48.45], [-8.77, 2.03, 46.52], [-10.74, 3.89, 46.34], [-8.77, 2.08, 44.07], [-10.75, 3.83, 43.9], [-8.77, 2.12, 42.01], [-10.75, 1.91, 42.03], [-10.74, 3.84, 40.13], [-8.77, 2.08, 39.96], [-10.75, 3.89, 37.68], [-0.88, 5.64, 37.5], [-10.75, 3.92, 35.62], [-8.77, 3.72, 35.63], [-8.77, 2.03, 33.74], [-10.75, 3.89, 33.57], [-1.01, 2.15, 31.2], [-10.77, 3.79, 31.13], [-0.88, 2.22, 29.14], [-10.76, 1.87, 29.4], [-10.54, 3.97, 27.17], [-0.8, 5.81, 27.12], [-6.8, 0.29, 50.43], [-8.77, 2.03, 50.28], [-6.8, 0.3, 48.39], [-4.82, 0.08, 48.45], [-4.83, 5.64, 46.52], [-6.79, 0.28, 46.34], [-4.82, 5.7, 44.07], [-6.8, 0.22, 43.9], [-4.82, 5.73, 42.01], [-6.8, 5.52, 42.03], [-6.8, 0.22, 40.13], [-4.82, 5.7, 39.96], [-6.8, 0.28, 37.68], [-8.77, 2.03, 37.5], [-6.8, 0.31, 35.62], [-4.83, 0.1, 35.63], [-4.82, 5.64, 33.74], [-6.8, 0.27, 33.57], [-8.81, 5.66, 31.39], [-6.79, 0.15, 31.16], [-8.78, 5.63, 29.36], [-6.8, 5.45, 29.39], [-6.93, 0.14, 27.51], [-8.75, 2.08, 27.3], [-2.85, 0.29, 50.43], [-4.82, 2.03, 50.28], [-2.85, 0.3, 48.39], [-0.87, 0.08, 48.45], [-0.88, 5.64, 46.52], [-2.85, 0.28, 46.34], [-0.87, 5.7, 44.07], [-2.85, 0.22, 43.9], [-0.88, 5.73, 42.01], [-2.85, 5.52, 42.03], [-2.85, 0.22, 40.13], [-0.87, 5.7, 39.96], [-2.85, 0.28, 37.68], [-4.82, 2.03, 37.5], [-2.85, 0.31, 35.62], [-0.88, 0.1, 35.63], [-0.87, 5.64, 33.74], [-2.85, 0.27, 33.57], [-4.74, 5.73, 31.29], [-2.85, 0.31, 31.11], [-4.82, 5.7, 29.22], [-2.87, 6.09, 29.02], [-2.76, 0.55, 27.39], [-5.05, 2.08, 27.08], [-10.74, 0.29, 50.43], [-0.87, 2.03, 50.28], [-10.74, 0.3, 48.39], [-8.77, 0.08, 48.45], [-8.77, 5.64, 46.52], [-10.74, 0.28, 46.34], [-8.77, 5.7, 44.07], [-10.75, 0.22, 43.9], [-8.77, 5.73, 42.01], [-10.75, 5.52, 42.03], [-10.74, 0.22, 40.13], [-8.77, 5.7, 39.96], [-10.75, 0.28, 37.68], [-0.88, 2.03, 37.5], [-10.75, 0.31, 35.62], [-8.77, 0.1, 35.63], [-8.77, 5.64, 33.74], [-10.75, 0.27, 33.57], [-0.93, 5.71, 31.26], [-10.77, 0.16, 31.16], [-0.9, 5.72, 29.18], [-10.76, 5.42, 29.23], [-10.6, 0.18, 27.57], [-0.64, 2.1, 27.07]], "largest_force_eV_per_A": 0.03}, "run_times": ["structure search with the learned potential PET-MAD and D3 (228 atoms): 440 s on 16 vCPUs (AMD EPYC).", "r²SCAN+rVV10 potentials and edges of a bulk crystal in our DFT code, 2 runs (6 to 12 atoms): 5 to 8 s each on 16 vCPUs (AMD EPYC).", "HSE06 band edges of a bulk crystal in our DFT code, 2 runs (6 to 12 atoms): 12 s each on 16 vCPUs (AMD EPYC).", "r²SCAN+rVV10 relaxation of a slab in our DFT code, 3 runs (84 to 228 atoms): 76 to 909 s each on 16 vCPUs (Intel Xeon).", "r²SCAN+rVV10 single point of a slab in our DFT code, 3 runs (84 to 228 atoms): 67 to 506 s each on 16 vCPUs (AMD EPYC, Intel Xeon)."]}